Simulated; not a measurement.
{"material": "P6₃/mmc MoTe₂(0001) on P2₁/m V₂O₅(001)", "family": "junctions of semiconductors and insulators", "design": {"substrate": "V2O5", "film": "MoTe2", "fit": 1}, "method": "One abrupt interface between two stoichiometric slabs in vacuum, at 0 K, with the film strained to the substrate. Indices are on the axes of each space group's standard setting. Each crystal was relaxed beforehand in r²SCAN+rVV10 in VASP. The learned potential PET-MAD ranked its faces and endings, and with D3 chose the arrangement, and but for magnetic metals and some other magnets set the film's thinning and inner displacements and each slab's far face, which DFT holds as they are. r²SCAN+rVV10 in our DFT code (PAW, 480 eV, dipole correction) relaxed up to 6 Å on each side of the interface, and the same atoms of each slab alone, for up to three pairs of endings. The values are those of the pair with the highest work of separation less the cost of its two cuts, which is the potential's less what the bare slabs gain in DFT. Band edges are those of the unstrained bulk crystals in HSE06, plus any spin–orbit shift from r²SCAN in VASP, lined up by the atoms' potentials in each slab's middle, and followed to the interface along any field there.", "check_against_measurements": {"summary": "The valence offsets were compared with published measurements on 103 pairs, whatever face was measured, and the conduction offsets on 40, many of them derived from measured gaps. They were 0.91 and 0.93 eV off (root mean square). Half of the valence offsets were within 0.38 eV, but 19 missed by over 1 eV, and the worst by 3.9 eV. Sorted afterwards, those with a face that is said to be made neutral by a partly filled plane, or with a warning of a field, did no better than predicting no change, and those with a gap of over 6 eV were about 1.2 eV off. The work and the dipole are unchecked. About a fifth of the library was added after this comparison: most of its magnets, ordered alloys and semimetals, every crystal of over 24 atoms, and those with Pr, Nd or a noble gas.", "properties": {"valence offset": {"bar": "missed, with a mean error in a change of 0.92 eV, against a bar of 0.35 and 1.76 for predicting no change", "least_change_taken_as_resolved": "0.95 eV"}, "conduction offset": {"bar": "missed, with a mean error in a change of 0.70 eV, against a bar of 0.35 and 1.42 for predicting no change", "least_change_taken_as_resolved": "0.95 eV"}}}, "warnings": ["Nothing tests how far the two crystals would react in time, or whether this interface could be grown. Other faces, endings or oxygen contents can give very different values."], "substrate": {"formula": "V2O5", "space_group": "P2_1/m", "lattice_lengths_A": [6.248, 3.549, 6.996], "face": "(001)", "cells_in_the_ending": 1, "outer_planes_before_relaxing": "O, VO at 1.5 Å, O₂ at 2.2 Å, V at 2.8 Å", "on_the_relaxed_bare_face": "each element's outermost atom lies at a depth of 0.0 Å for O and 1.5 Å for V", "hse06_gap_eV": 2.83, "r2scan_rvv10_gap_without_spin_orbit_coupling_eV": 1.75, "spin_orbit_coupling_included": false, "bare_ionisation_energy_eV": 9.77, "bare_electron_affinity_eV": 6.94}, "film": {"formula": "MoTe2", "space_group": "P6_3/mmc", "lattice_lengths_A": [3.546, 3.546, 14.239], "face": "(0001)", "cells_in_the_ending": 1, "outer_planes_before_relaxing": "Te, Mo at 1.8 Å", "on_the_relaxed_bare_face": "each element's outermost atom lies at a depth of 0.0 Å for Te and 1.8 Å for Mo", "note": "The lattice lengths are the unstrained crystal's, and the bare levels the strained film's.", "hse06_gap_eV": 1.21, "r2scan_rvv10_gap_without_spin_orbit_coupling_eV": 0.9, "spin_orbit_coupling_included": true, "bare_ionisation_energy_eV": 5.16, "bare_electron_affinity_eV": 3.96}, "fit": "2 cells of MoTe₂(0001) on 1 of V₂O₅(001), with [11-20] along [010], in 22.2 Å² and 66 atoms; the film is strained by +1.7% and +0.1% in the plane and −0.6% along its normal", "values": {"valence_offset_eV": 2.15, "conduction_offset_eV": 0.53, "work_of_separation_J_per_m2": 0.35, "shortest_distance_across_A": 3.2, "interface_dipole_eV": -2.46, "alignment": "staggered (type II), with the lower conduction edge in V₂O₅ and the higher valence edge in MoTe₂"}, "standard_errors": {}, "definitions": {"valence_offset_eV": "The film's valence edge less the substrate's.", "conduction_offset_eV": "The film's conduction edge less the substrate's.", "work_of_separation_J_per_m2": "The energy to part the interface into two relaxed slabs, with the film still strained.", "shortest_distance_across_A": "The shortest distance between an atom of the substrate and one of the film.", "interface_dipole_eV": "How far joining raises the film's levels against the substrate's, from where a common vacuum level puts them."}, "search": ["the learned potential PET-MAD, with D3's dispersion, relaxed 32 placings, and has a work of separation of 0.54 J/m² for this one", "V₂O₅ ends, before relaxing and in one cell of its face, in O, VO at 1.5 Å, O₂ at 2.2 Å, V at 2.8 Å", "MoTe₂ ends, before relaxing and in one cell of its face, in Te, Mo at 1.8 Å"], "other_endings": [], "bonding": "shortest distance across 3.20 Å (Te–O, the film's atom first); contacts within 1.17 times their covalent radii and 0.7 Å of both atoms' shortest: none", "structure": {"cell_A": [[3.549, 0.0, 0.0], [0.0, 6.248, 0.0], [0.0, 0.0, 61.44]], "symbols": "O O V O O V O O V O O V O O O O V O O V O O V O O V O O O O V O O V O O V O O V O O Te Mo Te Te Mo Te Te Mo Te Te Mo Te Te Mo Te Te Mo Te Te Mo Te Te Mo Te", "substrate_atoms": 42, "positions_from_the_learned_potential_A": [[2.66, 1.88, 6.7], [2.66, 5.88, 8.09], [2.66, 1.48, 8.21], [0.89, 1.51, 8.82], [2.66, 3.38, 8.95], [2.66, 4.91, 9.51], [0.88, 5.21, 9.97], [2.66, 0.82, 10.45], [0.88, 1.13, 10.89], [0.89, 2.66, 11.42], [2.66, 4.53, 11.6], [0.88, 4.57, 12.2], [0.89, 0.15, 12.33], [2.66, 1.95, 13.7], [0.89, 4.15, 13.71], [2.66, 5.95, 15.08], [2.66, 1.55, 15.22], [0.89, 1.56, 15.82], [2.66, 3.43, 15.98], [2.66, 4.97, 16.51], [0.89, 5.29, 16.98], [2.66, 0.85, 17.42], [0.89, 1.16, 17.89], [0.89, 2.71, 18.42], [2.66, 4.58, 18.58], [0.89, 4.58, 19.18], [0.89, 0.19, 19.32], [2.66, 1.99, 20.69], [0.89, 4.18, 20.7], [2.66, 6.02, 22.09], [2.66, 1.62, 22.2], [0.89, 1.63, 22.83], [2.66, 3.5, 22.97], [2.66, 5.03, 23.5], [0.89, 5.34, 23.98], [2.66, 0.96, 24.46], [0.89, 1.28, 24.86], [0.89, 2.8, 25.43], [2.66, 4.67, 25.57], [0.88, 4.74, 26.15], [0.89, 0.29, 26.34], [0.88, 4.28, 27.67], [2.66, 1.22, 54.74], [0.88, 0.18, 52.96], [2.66, 1.22, 51.17], [0.88, 0.16, 47.77], [2.65, 1.21, 45.98], [0.88, 0.16, 44.2], [2.65, 1.21, 40.69], [0.88, 0.16, 38.91], [2.65, 1.21, 37.12], [0.88, 0.12, 33.65], [2.66, 1.18, 31.87], [0.89, 0.13, 30.08], [0.88, 4.35, 54.74], [2.66, 3.3, 52.96], [0.88, 4.34, 51.17], [2.65, 3.28, 47.77], [0.88, 4.33, 45.98], [2.65, 3.28, 44.2], [0.88, 4.34, 40.69], [2.65, 3.29, 38.91], [0.88, 4.34, 37.12], [2.66, 3.25, 33.65], [0.88, 4.3, 31.87], [2.66, 3.25, 30.09]], "relaxed_positions_A": [[2.66, 1.88, 6.7], [2.66, 5.88, 8.09], [2.66, 1.48, 8.21], [0.89, 1.51, 8.82], [2.66, 3.38, 8.95], [2.66, 4.91, 9.51], [0.88, 5.21, 9.97], [2.66, 0.82, 10.45], [0.88, 1.13, 10.89], [0.89, 2.66, 11.42], [2.66, 4.53, 11.6], [0.88, 4.57, 12.2], [0.89, 0.15, 12.33], [2.66, 1.95, 13.7], [0.89, 4.15, 13.71], [2.66, 5.95, 15.08], [2.66, 1.55, 15.22], [0.89, 1.56, 15.82], [2.66, 3.43, 15.98], [2.66, 4.97, 16.51], [0.89, 5.29, 16.98], [2.66, 0.85, 17.42], [0.89, 1.16, 17.89], [0.89, 2.71, 18.42], [2.66, 4.58, 18.58], [0.89, 4.58, 19.18], [0.89, 0.19, 19.32], [2.66, 1.99, 20.69], [0.89, 4.18, 20.7], [2.66, 6.01, 22.08], [2.66, 1.62, 22.21], [0.89, 1.63, 22.81], [2.66, 3.5, 22.96], [2.66, 5.04, 23.5], [0.89, 5.35, 23.98], [2.66, 0.94, 24.43], [0.89, 1.25, 24.88], [0.89, 2.78, 25.44], [2.66, 4.66, 25.57], [0.89, 4.69, 26.16], [0.89, 0.28, 26.32], [0.89, 4.27, 27.68], [2.66, 1.17, 54.68], [0.89, 0.13, 52.9], [2.66, 1.17, 51.12], [0.88, 0.11, 47.71], [2.66, 1.16, 45.93], [0.88, 0.11, 44.14], [2.66, 1.16, 40.64], [0.88, 0.12, 38.85], [2.66, 1.17, 37.07], [0.88, 0.09, 33.68], [2.66, 1.14, 31.92], [0.88, 0.1, 30.12], [0.89, 4.3, 54.68], [2.66, 3.25, 52.9], [0.89, 4.3, 51.12], [2.66, 3.24, 47.71], [0.88, 4.28, 45.93], [2.66, 3.24, 44.14], [0.88, 4.29, 40.64], [2.66, 3.24, 38.85], [0.88, 4.29, 37.07], [2.66, 3.22, 33.68], [0.88, 4.27, 31.91], [2.66, 3.21, 30.13]], "largest_force_eV_per_A": 0.019}, "run_times": ["structure search with the learned potential PET-MAD and D3 (66 atoms): 186 s on 16 vCPUs (AMD EPYC).", "r²SCAN+rVV10 potentials and edges of a bulk crystal in our DFT code, 2 runs (6 to 14 atoms): 4 to 6 s each on 16 vCPUs (AMD EPYC).", "HSE06 band edges of a bulk crystal in our DFT code, 2 runs (6 to 14 atoms): 11 to 31 s each on 16 vCPUs (AMD EPYC, Intel Xeon).", "r²SCAN+rVV10 relaxation of a slab in our DFT code, 3 runs (24 to 66 atoms): 23 to 202 s each on 16 vCPUs (AMD EPYC).", "r²SCAN+rVV10 single point of a slab in our DFT code, 3 runs (24 to 66 atoms): 13 to 84 s each on 16 vCPUs (AMD EPYC)."]}